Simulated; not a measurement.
{"series": "Wet etching by OH⁻, with no further water molecules: Si–OSiH₃, with OH or F on the centre", "what_changes": "the number of F groups on the centre", "about": "These values are gathered from the members' own records, and the series may have further members that aren't given here. A pair of members is compared in the methods that have both. The methods disagree on it if two put it in opposite orders, each by more than any stated margin, and it's otherwise too close to tell if one is within that margin. Signs are counted likewise. A percentage is null where the mean size is within the margin. Agreement between methods doesn't show that they're right.", "quantities": [{"quantity": "the free-energy barrier at 25 °C, in kJ/mol, as the largest rise from the separate reactants, their complex or an intermediate", "methods_and_checks": ["Each cluster is a free molecule, whose name gives the bond that breaks after a dash, or as atoms 1 and 2 of its SMILES, and one step's rate isn't a film's etch rate. The functionals' values are def2-TZVPD single points by PySCF 2.15.1, in SMD water unless another continuum is named, on B3LYP-D4's structures, which a learned potential proposed, and with B3LYP-D4's vibrations. Any CCSD(T) is Psi4 1.11's DLPNO, with MP2's correction to the basis limit and ωB97M-V's solvation. The separate reactants are the cluster alone, and the etchant with its waters, each at 1 mol/L but for water, which is pure. Every method's barrier is along the path whose top is the lowest found by ωB97M-V, though it may start from a minimum beside that path, and every method's highest free energy is on that same path, which needn't be the lowest by the other methods. These calculations missed their check against measurements. ωB97M-V's barriers are 13 kJ/mol (17%) off on average for molecules in water, and order 49 of 53 clearly different pairs rightly, but its differences are about as far off as the measured ones are large. Against films' etch rates it's 27 kJ/mol (30%) off for Si, Ge and their compounds, and 44 (54%) too low for metals' oxides. It orders only 24 of 35 clear pairs of films rightly, and wrongly makes nitride faster than silica in dilute HF, and Ge slower than Si in H₂O₂.", "The continuum alone hydrates a small ion too weakly, so with few waters the separate reactants lie too high, by tens of kJ/mol where there are none, and the levels above them are too low. The barrier can still be much higher, with so little water to carry a proton or hydrate the group that leaves.", "Water's own path also runs in such a bath, so a barrier above water's doesn't mean that this etchant slows the step."], "members": [{"member": "Si(OH)₃–OSiH₃", "note": "Associative.", "ωB97M-V": 52.8, "PBE0-D3(BJ)": 58.7, "r²SCAN-D4": 55.7, "LC-ωPBE-D3(BJ)": 57.8, "CCSD(T)": 56.8, "ωB97M-V in C-PCM": 48.6}, {"member": "Si(OH)₂F–OSiH₃", "note": "Associative.", "ωB97M-V": 53.4, "PBE0-D3(BJ)": 58.5, "r²SCAN-D4": 55.0, "LC-ωPBE-D3(BJ)": 57.9, "CCSD(T)": 57.5, "ωB97M-V in C-PCM": 49.0}, {"member": "Si(OH)F₂–OSiH₃", "note": "Associative.", "ωB97M-V": 70.3, "PBE0-D3(BJ)": 74.5, "r²SCAN-D4": 69.9, "LC-ωPBE-D3(BJ)": 74.6, "CCSD(T)": 76.0, "ωB97M-V in C-PCM": 66.9}, {"member": "SiF₃–OSiH₃", "note": "Associative.", "ωB97M-V": 92.7, "PBE0-D3(BJ)": 87.6, "r²SCAN-D4": 85.0, "LC-ωPBE-D3(BJ)": 97.8, "CCSD(T)": 90.9, "ωB97M-V in C-PCM": 94.2}], "agreement": {"margin": 4.0, "all methods": {"on_each_member's_sign": {"agree": 4, "disagree": 0}, "on_each_pair's_order": {"agree": 5, "disagree": 0, "too_close_to_tell": 1}}, "PBE0-D3(BJ) against ωB97M-V": {"on_each_member's_sign": {"agree": 4, "disagree": 0}, "on_each_pair's_order": {"agree": 5, "disagree": 0, "too_close_to_tell": 1}, "mean_difference": 2.53, "mean_absolute_difference_as_percent_of_the_mean_size": 7.5, "mean_absolute_difference_in_changes_between_members_as_percent_of_their_mean_size": 24.8}, "r²SCAN-D4 against ωB97M-V": {"on_each_member's_sign": {"agree": 4, "disagree": 0}, "on_each_pair's_order": {"agree": 5, "disagree": 0, "too_close_to_tell": 1}, "mean_difference": -0.9, "mean_absolute_difference_as_percent_of_the_mean_size": 4.7, "mean_absolute_difference_in_changes_between_members_as_percent_of_their_mean_size": 24.7}, "LC-ωPBE-D3(BJ) against ωB97M-V": {"on_each_member's_sign": {"agree": 4, "disagree": 0}, "on_each_pair's_order": {"agree": 5, "disagree": 0, "too_close_to_tell": 1}, "mean_difference": 4.72, "mean_absolute_difference_as_percent_of_the_mean_size": 7.0, "mean_absolute_difference_in_changes_between_members_as_percent_of_their_mean_size": 2.1}, "CCSD(T) against ωB97M-V": {"on_each_member's_sign": {"agree": 4, "disagree": 0}, "on_each_pair's_order": {"agree": 5, "disagree": 0, "too_close_to_tell": 1}, "mean_difference": 3.0, "mean_absolute_difference_as_percent_of_the_mean_size": 5.8, "mean_absolute_difference_in_changes_between_members_as_percent_of_their_mean_size": 16.5}, "ωB97M-V in C-PCM against ωB97M-V": {"on_each_member's_sign": {"agree": 4, "disagree": 0}, "on_each_pair's_order": {"agree": 5, "disagree": 0, "too_close_to_tell": 1}, "mean_difference": -2.62, "mean_absolute_difference_as_percent_of_the_mean_size": 5.0, "mean_absolute_difference_in_changes_between_members_as_percent_of_their_mean_size": 13.5}}}, {"quantity": "the path's highest free energy above the separate reactants at 25 °C, in kJ/mol", "methods_and_checks": ["Each cluster is a free molecule, whose name gives the bond that breaks after a dash, or as atoms 1 and 2 of its SMILES, and one step's rate isn't a film's etch rate. The functionals' values are def2-TZVPD single points by PySCF 2.15.1, in SMD water unless another continuum is named, on B3LYP-D4's structures, which a learned potential proposed, and with B3LYP-D4's vibrations. Any CCSD(T) is Psi4 1.11's DLPNO, with MP2's correction to the basis limit and ωB97M-V's solvation. The separate reactants are the cluster alone, and the etchant with its waters, each at 1 mol/L but for water, which is pure. Every method's barrier is along the path whose top is the lowest found by ωB97M-V, though it may start from a minimum beside that path, and every method's highest free energy is on that same path, which needn't be the lowest by the other methods. These calculations missed their check against measurements. ωB97M-V's barriers are 13 kJ/mol (17%) off on average for molecules in water, and order 49 of 53 clearly different pairs rightly, but its differences are about as far off as the measured ones are large. Against films' etch rates it's 27 kJ/mol (30%) off for Si, Ge and their compounds, and 44 (54%) too low for metals' oxides. It orders only 24 of 35 clear pairs of films rightly, and wrongly makes nitride faster than silica in dilute HF, and Ge slower than Si in H₂O₂.", "The continuum alone hydrates a small ion too weakly, so with few waters the separate reactants lie too high, by tens of kJ/mol where there are none, and the levels above them are too low. The barrier can still be much higher, with so little water to carry a proton or hydrate the group that leaves.", "Water's own path also runs in such a bath, so a barrier above water's doesn't mean that this etchant slows the step."], "members": [{"member": "Si(OH)₃–OSiH₃", "ωB97M-V": 0.4, "PBE0-D3(BJ)": 2.6, "r²SCAN-D4": -4.0, "LC-ωPBE-D3(BJ)": 7.1, "CCSD(T)": 4.1, "ωB97M-V in C-PCM": -22.9}, {"member": "Si(OH)₂F–OSiH₃", "ωB97M-V": -13.1, "PBE0-D3(BJ)": -11.7, "r²SCAN-D4": -18.4, "LC-ωPBE-D3(BJ)": -7.2, "CCSD(T)": -8.9, "ωB97M-V in C-PCM": -38.6}, {"member": "Si(OH)F₂–OSiH₃", "ωB97M-V": -14.0, "PBE0-D3(BJ)": -13.4, "r²SCAN-D4": -20.8, "LC-ωPBE-D3(BJ)": -8.4, "CCSD(T)": -7.7, "ωB97M-V in C-PCM": -40.4}, {"member": "SiF₃–OSiH₃", "ωB97M-V": 17.8, "PBE0-D3(BJ)": 20.7, "r²SCAN-D4": 14.8, "LC-ωPBE-D3(BJ)": 22.5, "CCSD(T)": 20.6, "ωB97M-V in C-PCM": 17.0}], "agreement": {"margin": 4.0, "all methods": {"on_each_member's_sign": {"agree": 3, "disagree": 1}, "on_each_pair's_order": {"agree": 5, "disagree": 0, "too_close_to_tell": 1}}, "PBE0-D3(BJ) against ωB97M-V": {"on_each_member's_sign": {"agree": 3, "disagree": 0, "too_close_to_tell": 1}, "on_each_pair's_order": {"agree": 5, "disagree": 0, "too_close_to_tell": 1}, "mean_difference": 1.77, "mean_absolute_difference_as_percent_of_the_mean_size": 15.7, "mean_absolute_difference_in_changes_between_members_as_percent_of_their_mean_size": 7.1}, "r²SCAN-D4 against ωB97M-V": {"on_each_member's_sign": {"agree": 3, "disagree": 0, "too_close_to_tell": 1}, "on_each_pair's_order": {"agree": 5, "disagree": 0, "too_close_to_tell": 1}, "mean_difference": -4.88, "mean_absolute_difference_as_percent_of_the_mean_size": 43.0, "mean_absolute_difference_in_changes_between_members_as_percent_of_their_mean_size": 11.3}, "LC-ωPBE-D3(BJ) against ωB97M-V": {"on_each_member's_sign": {"agree": 3, "disagree": 0, "too_close_to_tell": 1}, "on_each_pair's_order": {"agree": 5, "disagree": 0, "too_close_to_tell": 1}, "mean_difference": 5.72, "mean_absolute_difference_as_percent_of_the_mean_size": 50.6, "mean_absolute_difference_in_changes_between_members_as_percent_of_their_mean_size": 5.8}, "CCSD(T) against ωB97M-V": {"on_each_member's_sign": {"agree": 3, "disagree": 0, "too_close_to_tell": 1}, "on_each_pair's_order": {"agree": 5, "disagree": 0, "too_close_to_tell": 1}, "mean_difference": 4.25, "mean_absolute_difference_as_percent_of_the_mean_size": 37.5, "mean_absolute_difference_in_changes_between_members_as_percent_of_their_mean_size": 10.1}, "ωB97M-V in C-PCM against ωB97M-V": {"on_each_member's_sign": {"agree": 3, "disagree": 0, "too_close_to_tell": 1}, "on_each_pair's_order": {"agree": 5, "disagree": 0, "too_close_to_tell": 1}, "mean_difference": -19.0, "mean_absolute_difference_as_percent_of_the_mean_size": 167.8, "mean_absolute_difference_in_changes_between_members_as_percent_of_their_mean_size": 72.5}}}]}